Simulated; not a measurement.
{"material": "P-3m1 Pd₃P₂S₈(0001) on P6₃mc BeO(10-10)", "family": "junctions of semiconductors and insulators", "design": {"substrate": "BeO", "film": "Pd3P2S8", "fit": 1}, "method": "One abrupt interface between two stoichiometric slabs in vacuum, at 0 K, with the film strained to the substrate. Indices are on the axes of each space group's standard setting. Each crystal was relaxed beforehand in r²SCAN+rVV10 in VASP. The learned potential PET-MAD ranked its faces and endings, and with D3 chose the arrangement, and but for magnetic metals and some other magnets set the film's thinning and inner displacements and each slab's far face, which DFT holds as they are. r²SCAN+rVV10 in our DFT code (PAW, 480 eV, dipole correction) relaxed up to 6 Å on each side of the interface, and the same atoms of each slab alone, for up to three pairs of endings. The values are those of the pair with the highest work of separation less the cost of its two cuts, which is the potential's less what the bare slabs gain in DFT. Band edges are those of the unstrained bulk crystals in HSE06, plus any spin–orbit shift from r²SCAN in VASP, lined up by the atoms' potentials in each slab's middle, and followed to the interface along any field there.", "check_against_measurements": {"summary": "The valence offsets were compared with published measurements on 103 pairs, whatever face was measured, and the conduction offsets on 40, many of them derived from measured gaps. They were 0.91 and 0.93 eV off (root mean square). Half of the valence offsets were within 0.38 eV, but 19 missed by over 1 eV, and the worst by 3.9 eV. Sorted afterwards, those with a face that is said to be made neutral by a partly filled plane, or with a warning of a field, did no better than predicting no change, and those with a gap of over 6 eV were about 1.2 eV off. The work and the dipole are unchecked. About a fifth of the library was added after this comparison: most of its magnets, ordered alloys and semimetals, every crystal of over 24 atoms, and those with Pr, Nd or a noble gas.", "properties": {"valence offset": {"bar": "missed, with a mean error in a change of 0.92 eV, against a bar of 0.35 and 1.76 for predicting no change", "least_change_taken_as_resolved": "0.95 eV"}, "conduction offset": {"bar": "missed, with a mean error in a change of 0.70 eV, against a bar of 0.35 and 1.42 for predicting no change", "least_change_taken_as_resolved": "0.95 eV"}}}, "warnings": ["Nothing tests how far the two crystals would react in time, or whether this interface could be grown. Other faces, endings or oxygen contents can give very different values."], "substrate": {"formula": "BeO", "space_group": "P6_3mc", "lattice_lengths_A": [2.689, 2.689, 4.366], "face": "(10-10)", "cells_in_the_ending": 1, "outer_planes_before_relaxing": "BeO, BeO at 0.8 Å, BeO at 2.3 Å", "on_the_relaxed_bare_face": "each element's outermost atom lies at a depth of 0.0 Å for O and 0.2 Å for Be", "hse06_gap_eV": 9.59, "r2scan_rvv10_gap_without_spin_orbit_coupling_eV": 8.51, "spin_orbit_coupling_included": false, "bare_ionisation_energy_eV": 8.48, "bare_electron_affinity_eV": -1.11}, "film": {"formula": "Pd3P2S8", "space_group": "P-3m1", "lattice_lengths_A": [6.863, 6.863, 7.261], "face": "(0001)", "cells_in_the_ending": 1, "outer_planes_before_relaxing": "S, P at 1.9 Å, S₃ at 3.0 Å", "on_the_relaxed_bare_face": "each element's outermost atom lies at a depth of 0.0 Å for S, 1.9 Å for P and 4.3 Å for Pd", "note": "The lattice lengths are the unstrained crystal's, and the bare levels the strained film's.", "hse06_gap_eV": 2.52, "r2scan_rvv10_gap_without_spin_orbit_coupling_eV": 1.69, "spin_orbit_coupling_included": true, "bare_ionisation_energy_eV": 7.01, "bare_electron_affinity_eV": 4.49}, "fit": "2 cells of Pd₃P₂S₈(0001) on 7 of BeO(10-10), with [11-20] along [2-423], in 82.2 Å² and 274 atoms; the film is strained by +3.6% and −2.8% in the plane and −0.1% along its normal", "values": {"valence_offset_eV": 1.42, "conduction_offset_eV": -5.66, "work_of_separation_J_per_m2": 0.12, "shortest_distance_across_A": 2.84, "interface_dipole_eV": -0.05, "alignment": "straddling (type I), with the lower conduction edge in Pd₃P₂S₈ and the higher valence edge in Pd₃P₂S₈"}, "standard_errors": {}, "definitions": {"valence_offset_eV": "The film's valence edge less the substrate's.", "conduction_offset_eV": "The film's conduction edge less the substrate's.", "work_of_separation_J_per_m2": "The energy to part the interface into two relaxed slabs, with the film still strained.", "shortest_distance_across_A": "The shortest distance between an atom of the substrate and one of the film.", "interface_dipole_eV": "How far joining raises the film's levels against the substrate's, from where a common vacuum level puts them."}, "search": ["the learned potential PET-MAD, with D3's dispersion, relaxed 32 placings, and has a work of separation of 0.11 J/m² for this one", "BeO ends, before relaxing and in one cell of its face, in BeO, BeO at 0.8 Å, BeO at 2.3 Å", "Pd₃P₂S₈ ends, before relaxing and in one cell of its face, in S, P at 1.9 Å, S₃ at 3.0 Å"], "other_endings": [], "bonding": "shortest distance across 2.84 Å (S–O, the film's atom first); contacts within 1.17 times their covalent radii and 0.7 Å of both atoms' shortest: none", "structure": {"cell_A": [[-5.377, 4.366, 0.0], [-8.066, -8.732, 0.0], [0.0, 0.0, 53.76]], "symbols": "Be O Be O Be O Be O Be O Be O Be O Be O Be O Be O Be O Be O Be O Be O Be O Be O Be O Be O Be O Be O Be O Be O Be O Be O Be O Be O Be O Be O Be O Be O Be O Be O Be O Be O Be O Be O Be O Be O Be O Be O Be O Be O Be O Be O Be O Be O Be O Be O Be O Be O Be O Be O Be O Be O Be O Be O Be O Be O Be O Be O Be O Be O Be O Be O Be O Be O Be O Be O Be O Be O Be O Be O Be O Be O Be O Be O Be O Be O Be O Be O Be O Be O Be O Be O Be O Be O Be O Be O Be O Be O Be O Be O Be O Be O Be O Be O Be O Be O S P S S S Pd Pd Pd S S S P S S P S S S Pd Pd Pd S S S P S S P S S S Pd Pd Pd S S S P S S P S S S Pd Pd Pd S S S P S S P S S S Pd Pd Pd S S S P S S P S S S Pd Pd Pd S S S P S", "substrate_atoms": 196, "positions_from_the_learned_potential_A": [[-8.07, -0.14, 6.85], [-8.07, -1.62, 6.63], [-9.41, -2.17, 7.26], [-9.41, -3.83, 7.33], [-9.41, -0.02, 8.95], [-9.41, -1.64, 8.92], [-8.07, -2.17, 9.67], [-8.07, -3.83, 9.68], [-8.07, -0.0, 11.24], [-8.07, -1.65, 11.24], [-9.41, -2.18, 12.01], [-9.41, -3.83, 12.01], [-9.41, -0.0, 13.56], [-9.41, -1.65, 13.56], [-8.07, -2.18, 14.34], [-8.07, -3.83, 14.34], [-8.07, -0.0, 15.89], [-8.07, -1.65, 15.89], [-9.41, -2.18, 16.67], [-9.41, -3.83, 16.67], [-4.03, -4.36, 18.23], [-9.41, -1.65, 18.22], [-10.75, -2.2, 18.95], [-10.75, -3.83, 18.98], [-8.07, 0.01, 20.64], [-8.06, -1.64, 20.58], [-9.41, -2.32, 21.06], [-9.41, -3.8, 21.27], [-5.38, -0.14, 6.85], [-5.38, -1.62, 6.63], [-6.72, -2.17, 7.26], [-6.72, -3.83, 7.33], [-6.72, -0.02, 8.95], [-6.72, -1.64, 8.92], [-5.38, -2.17, 9.67], [-5.38, -3.83, 9.68], [-5.38, -0.0, 11.24], [-5.38, -1.65, 11.24], [-6.72, -2.18, 12.01], [-6.72, -3.83, 12.01], [-6.72, -0.0, 13.56], [-6.72, -1.65, 13.56], [-5.38, -2.18, 14.34], [-5.38, -3.83, 14.34], [-5.38, -0.0, 15.89], [-5.38, -1.65, 15.89], [-6.72, -2.18, 16.67], [-6.72, -3.83, 16.67], [-6.72, 0.01, 18.23], [-6.72, -1.65, 18.22], [-8.06, -2.2, 18.95], [-8.07, -3.83, 18.98], [-5.38, 0.02, 20.63], [-5.38, -1.64, 20.57], [-6.72, -2.32, 21.06], [-6.72, -3.81, 21.27], [-5.38, 4.23, 6.85], [-5.38, 2.74, 6.63], [-6.72, 2.2, 7.26], [-6.72, 0.54, 7.33], [-1.34, -0.02, 8.95], [-6.72, 2.72, 8.92], [-5.38, 2.19, 9.67], [-5.38, 0.54, 9.68], [-5.38, 4.37, 11.24], [-5.38, 2.72, 11.24], [-6.72, 2.18, 12.01], [-6.72, 0.53, 12.01], [-1.34, -0.0, 13.56], [-6.72, 2.72, 13.56], [-5.38, 2.18, 14.34], [-5.38, 0.53, 14.34], [-5.38, 4.37, 15.89], [-5.38, 2.72, 15.89], [-6.72, 2.18, 16.67], [-6.72, 0.53, 16.67], [-1.35, 0.01, 18.23], [-6.72, 2.72, 18.22], [-2.69, -2.2, 18.95], [-8.07, 0.54, 18.98], [-8.07, -8.72, 20.63], [-5.38, 2.72, 20.57], [-6.72, 2.05, 21.05], [-6.72, 0.56, 21.26], [-2.69, -0.14, 6.85], [-2.69, -1.62, 6.63], [-4.03, -2.17, 7.26], [-4.04, -3.83, 7.33], [-4.03, -0.02, 8.95], [-4.03, -1.64, 8.92], [-2.69, -2.17, 9.67], [-8.07, 0.54, 9.68], [-2.69, -0.0, 11.24], [-2.69, -1.65, 11.24], [-4.03, -2.18, 12.01], [-4.03, -3.83, 12.01], [-4.03, -0.0, 13.56], [-4.03, -1.65, 13.56], [-2.69, -2.18, 14.34], [-8.07, 0.53, 14.34], [-2.69, -0.0, 15.89], [-2.69, -1.65, 15.89], [-4.03, -2.18, 16.67], [-4.03, -3.83, 16.67], [-4.03, 0.01, 18.23], [-4.03, -1.65, 18.22], [-5.38, -2.2, 18.95], [-5.38, -3.83, 18.98], [-2.69, 0.02, 20.64], [-2.69, -1.64, 20.58], [-4.03, -2.32, 21.06], [-4.03, -3.8, 21.27], [-10.76, -4.51, 6.85], [-10.76, -5.99, 6.63], [-4.03, 2.2, 7.26], [-4.04, 0.54, 7.33], [-12.1, -4.38, 8.95], [-4.03, 2.72, 8.92], [-10.76, -6.54, 9.67], [-2.69, 0.54, 9.68], [-10.75, -4.37, 11.24], [-10.75, -6.02, 11.24], [-4.03, 2.18, 12.01], [-4.03, 0.53, 12.01], [-12.1, -4.37, 13.56], [-4.03, 2.72, 13.56], [-2.69, 2.18, 14.34], [-2.69, 0.53, 14.34], [-10.75, -4.37, 15.89], [-10.75, -6.02, 15.89], [-4.03, 2.18, 16.67], [-4.03, 0.53, 16.67], [-12.1, -4.36, 18.23], [-4.03, 2.72, 18.22], [-5.38, 2.17, 18.95], [-5.38, 0.54, 18.98], [-10.75, -4.35, 20.63], [-10.76, -6.01, 20.57], [-4.03, 2.05, 21.05], [-4.04, 0.56, 21.27], [-8.07, -4.51, 6.85], [-8.07, -5.99, 6.63], [-9.41, -6.54, 7.26], [-1.35, 0.54, 7.33], [-9.41, -4.38, 8.95], [-9.41, -6.01, 8.92], [-8.07, -6.54, 9.67], [-8.07, -8.2, 9.68], [-8.07, -4.37, 11.24], [-8.07, -6.02, 11.24], [-9.41, -6.55, 12.01], [-1.34, 0.53, 12.01], [-9.41, -4.37, 13.56], [-9.41, -6.02, 13.56], [-8.07, -6.55, 14.34], [-8.07, -8.2, 14.34], [-8.07, -4.37, 15.89], [-8.07, -6.02, 15.89], [-9.41, -6.55, 16.67], [-1.34, 0.53, 16.67], [-9.41, -4.35, 18.23], [-9.41, -6.01, 18.22], [-2.69, 2.17, 18.95], [-2.69, 0.54, 18.98], [-8.07, -4.35, 20.64], [-8.07, -6.01, 20.57], [-9.41, -6.69, 21.05], [-1.34, 0.56, 21.27], [-5.38, -4.51, 6.85], [-10.76, -1.62, 6.63], [-6.72, -6.54, 7.26], [-12.1, -3.83, 7.33], [-6.72, -4.38, 8.95], [-6.72, -6.01, 8.92], [-10.76, -2.17, 9.67], [-10.75, -3.83, 9.68], [-5.38, -4.37, 11.24], [-10.75, -1.65, 11.24], [-6.72, -6.55, 12.01], [-12.1, -3.83, 12.01], [-6.72, -4.37, 13.56], [-6.72, -6.02, 13.56], [-10.75, -2.18, 14.34], [-10.75, -3.83, 14.34], [-5.38, -4.37, 15.89], [-10.75, -1.65, 15.89], [-6.72, -6.55, 16.67], [-12.1, -3.83, 16.67], [-6.72, -4.35, 18.23], [-6.72, -6.01, 18.22], [-8.07, -6.56, 18.95], [-8.07, -8.19, 18.98], [-5.38, -4.35, 20.64], [-10.75, -1.64, 20.57], [-6.72, -6.68, 21.05], [-12.1, -3.8, 21.25], [-8.56, -3.64, 47.13], [-8.49, -3.71, 45.24], [-9.65, -5.11, 44.16], [-9.05, -2.01, 44.09], [-6.64, -4.08, 44.26], [-7.76, -5.56, 42.83], [-10.46, -3.38, 42.81], [-0.37, -0.1, 42.82], [-5.89, -6.0, 41.48], [-11.87, -4.74, 41.53], [-8.9, -7.03, 41.42], [-7.07, -7.4, 40.42], [-8.45, -3.71, 39.88], [-7.04, -7.43, 38.51], [-8.42, -3.74, 37.97], [-9.62, -5.12, 36.91], [-9.03, -2.03, 36.87], [-6.58, -4.1, 36.98], [-7.74, -5.57, 35.57], [-10.44, -3.38, 35.57], [-0.35, -0.11, 35.57], [-5.86, -6.02, 34.22], [-11.85, -4.73, 34.26], [-8.9, -7.03, 34.16], [-7.07, -7.4, 33.16], [-8.45, -3.71, 32.62], [-7.04, -7.43, 31.26], [-8.42, -3.74, 30.72], [-9.59, -5.13, 29.65], [-8.99, -2.03, 29.6], [-6.59, -4.1, 29.71], [-7.72, -5.58, 28.3], [-10.4, -3.39, 28.33], [-0.34, -0.12, 28.32], [-5.84, -6.03, 26.97], [-11.82, -4.77, 27.09], [-8.84, -7.06, 26.88], [-6.99, -7.47, 25.91], [-12.27, -3.33, 24.03], [-1.84, -1.46, 47.13], [-1.76, -1.52, 45.24], [-2.92, -2.93, 44.16], [-2.32, 0.17, 44.09], [-5.3, 2.47, 44.26], [-6.42, 0.99, 42.83], [-3.74, -1.19, 42.81], [-7.09, -2.28, 42.82], [-4.54, 0.55, 41.48], [-5.15, -2.56, 41.53], [-7.55, -0.48, 41.42], [-5.73, -0.85, 40.42], [-1.73, -1.53, 39.88], [-5.69, -0.88, 38.51], [-1.7, -1.55, 37.97], [-2.89, -2.93, 36.91], [-2.31, 0.15, 36.87], [-5.24, 2.45, 36.98], [-6.39, 0.98, 35.57], [-3.71, -1.2, 35.57], [-7.07, -2.29, 35.57], [-4.52, 0.53, 34.22], [-5.13, -2.55, 34.26], [-7.56, -0.49, 34.16], [-5.73, -0.85, 33.16], [-1.73, -1.53, 32.62], [-5.69, -0.88, 31.26], [-1.7, -1.55, 30.72], [-2.88, -2.95, 29.65], [-2.29, 0.15, 29.61], [-5.24, 2.45, 29.72], [-6.38, 0.98, 28.31], [-3.69, -1.21, 28.32], [-7.05, -2.3, 28.31], [-4.5, 0.53, 26.98], [-5.1, -2.57, 27.02], [-7.51, -0.5, 26.88], [-5.66, -0.86, 25.89], [-5.6, -0.8, 24.0]], "relaxed_positions_A": [[-8.07, -0.14, 6.85], [-8.07, -1.62, 6.63], [-9.41, -2.17, 7.26], [-9.41, -3.83, 7.33], [-9.41, -0.02, 8.95], [-9.41, -1.64, 8.92], [-8.07, -2.17, 9.67], [-8.07, -3.83, 9.68], [-8.07, -0.0, 11.24], [-8.07, -1.65, 11.24], [-9.41, -2.18, 12.01], [-9.41, -3.83, 12.01], [-9.41, -0.0, 13.56], [-9.41, -1.65, 13.56], [-8.07, -2.18, 14.34], [-8.07, -3.83, 14.34], [-8.07, -0.0, 15.89], [-8.07, -1.65, 15.89], [-9.41, -2.18, 16.67], [-9.41, -3.83, 16.67], [-4.03, -4.35, 18.24], [-9.41, -1.65, 18.23], [-10.75, -2.2, 18.96], [-10.75, -3.83, 18.98], [-8.07, 0.01, 20.66], [-8.07, -1.65, 20.59], [-9.41, -2.32, 21.07], [-9.41, -3.81, 21.28], [-5.38, -0.14, 6.85], [-5.38, -1.62, 6.63], [-6.72, -2.17, 7.26], [-6.72, -3.83, 7.33], [-6.72, -0.02, 8.95], [-6.72, -1.64, 8.92], [-5.38, -2.17, 9.67], [-5.38, -3.83, 9.68], [-5.38, -0.0, 11.24], [-5.38, -1.65, 11.24], [-6.72, -2.18, 12.01], [-6.72, -3.83, 12.01], [-6.72, -0.0, 13.56], [-6.72, -1.65, 13.56], [-5.38, -2.18, 14.34], [-5.38, -3.83, 14.34], [-5.38, -0.0, 15.89], [-5.38, -1.65, 15.89], [-6.72, -2.18, 16.67], [-6.72, -3.83, 16.67], [-6.72, 0.01, 18.23], [-6.72, -1.65, 18.23], [-8.06, -2.2, 18.96], [-8.07, -3.83, 18.99], [-5.38, 0.01, 20.64], [-5.38, -1.65, 20.59], [-6.72, -2.32, 21.09], [-6.72, -3.81, 21.28], [-5.38, 4.23, 6.85], [-5.38, 2.74, 6.63], [-6.72, 2.2, 7.26], [-6.72, 0.54, 7.33], [-1.34, -0.02, 8.95], [-6.72, 2.72, 8.92], [-5.38, 2.19, 9.67], [-5.38, 0.54, 9.68], [-5.38, 4.37, 11.24], [-5.38, 2.72, 11.24], [-6.72, 2.18, 12.01], [-6.72, 0.53, 12.01], [-1.34, -0.0, 13.56], [-6.72, 2.72, 13.56], [-5.38, 2.18, 14.34], [-5.38, 0.53, 14.34], [-5.38, 4.37, 15.89], [-5.38, 2.72, 15.89], [-6.72, 2.18, 16.67], [-6.72, 0.53, 16.67], [-1.35, 0.01, 18.23], [-6.72, 2.72, 18.23], [-2.69, -2.2, 18.96], [-8.07, 0.54, 18.99], [-8.07, -8.72, 20.64], [-5.38, 2.72, 20.58], [-6.72, 2.04, 21.07], [-6.72, 0.56, 21.28], [-2.69, -0.14, 6.85], [-2.69, -1.62, 6.63], [-4.03, -2.17, 7.26], [-4.04, -3.83, 7.33], [-4.03, -0.02, 8.95], [-4.03, -1.64, 8.92], [-2.69, -2.17, 9.67], [-8.07, 0.54, 9.68], [-2.69, -0.0, 11.24], [-2.69, -1.65, 11.24], [-4.03, -2.18, 12.01], [-4.03, -3.83, 12.01], [-4.03, -0.0, 13.56], [-4.03, -1.65, 13.56], [-2.69, -2.18, 14.34], [-8.07, 0.53, 14.34], [-2.69, -0.0, 15.89], [-2.69, -1.65, 15.89], [-4.03, -2.18, 16.67], [-4.03, -3.83, 16.67], [-4.03, 0.01, 18.23], [-4.03, -1.65, 18.23], [-5.38, -2.2, 18.96], [-5.38, -3.83, 18.99], [-2.69, 0.01, 20.66], [-2.69, -1.65, 20.59], [-4.03, -2.32, 21.08], [-4.03, -3.8, 21.29], [-10.76, -4.51, 6.85], [-10.76, -5.99, 6.63], [-4.03, 2.2, 7.26], [-4.04, 0.54, 7.33], [-12.1, -4.38, 8.95], [-4.03, 2.72, 8.92], [-10.76, -6.54, 9.67], [-2.69, 0.54, 9.68], [-10.75, -4.37, 11.24], [-10.75, -6.02, 11.24], [-4.03, 2.18, 12.01], [-4.03, 0.53, 12.01], [-12.1, -4.37, 13.56], [-4.03, 2.72, 13.56], [-2.69, 2.18, 14.34], [-2.69, 0.53, 14.34], [-10.75, -4.37, 15.89], [-10.75, -6.02, 15.89], [-4.03, 2.18, 16.67], [-4.03, 0.53, 16.67], [-12.1, -4.35, 18.23], [-4.03, 2.72, 18.23], [-5.38, 2.17, 18.96], [-5.38, 0.54, 18.98], [-10.75, -4.35, 20.64], [-10.75, -6.02, 20.58], [-4.03, 2.04, 21.07], [-4.03, 0.56, 21.28], [-8.07, -4.51, 6.85], [-8.07, -5.99, 6.63], [-9.41, -6.54, 7.26], [-1.35, 0.54, 7.33], [-9.41, -4.38, 8.95], [-9.41, -6.01, 8.92], [-8.07, -6.54, 9.67], [-8.07, -8.2, 9.68], [-8.07, -4.37, 11.24], [-8.07, -6.02, 11.24], [-9.41, -6.55, 12.01], [-1.34, 0.53, 12.01], [-9.41, -4.37, 13.56], [-9.41, -6.02, 13.56], [-8.07, -6.55, 14.34], [-8.07, -8.2, 14.34], [-8.07, -4.37, 15.89], [-8.07, -6.02, 15.89], [-9.41, -6.55, 16.67], [-1.34, 0.53, 16.67], [-9.41, -4.35, 18.23], [-9.41, -6.01, 18.23], [-2.69, 2.17, 18.96], [-2.69, 0.54, 18.98], [-8.07, -4.35, 20.66], [-8.07, -6.01, 20.58], [-9.41, -6.69, 21.07], [-1.34, 0.56, 21.28], [-5.38, -4.51, 6.85], [-10.76, -1.62, 6.63], [-6.72, -6.54, 7.26], [-12.1, -3.83, 7.33], [-6.72, -4.38, 8.95], [-6.72, -6.01, 8.92], [-10.76, -2.17, 9.67], [-10.75, -3.83, 9.68], [-5.38, -4.37, 11.24], [-10.75, -1.65, 11.24], [-6.72, -6.55, 12.01], [-12.1, -3.83, 12.01], [-6.72, -4.37, 13.56], [-6.72, -6.02, 13.56], [-10.75, -2.18, 14.34], [-10.75, -3.83, 14.34], [-5.38, -4.37, 15.89], [-10.75, -1.65, 15.89], [-6.72, -6.55, 16.67], [-12.1, -3.83, 16.67], [-6.72, -4.35, 18.24], [-6.72, -6.01, 18.23], [-8.07, -6.56, 18.96], [-8.07, -8.19, 18.98], [-5.38, -4.35, 20.66], [-10.75, -1.65, 20.59], [-6.72, -6.68, 21.06], [-12.1, -3.81, 21.24], [-8.56, -3.65, 47.14], [-8.49, -3.71, 45.25], [-9.64, -5.12, 44.17], [-9.04, -2.02, 44.1], [-6.64, -4.08, 44.27], [-7.76, -5.56, 42.84], [-10.46, -3.38, 42.82], [-0.37, -0.11, 42.83], [-5.89, -6.0, 41.5], [-11.87, -4.74, 41.54], [-8.9, -7.04, 41.43], [-7.07, -7.4, 40.43], [-8.45, -3.72, 39.89], [-7.04, -7.43, 38.53], [-8.42, -3.74, 37.99], [-9.61, -5.12, 36.93], [-9.03, -2.04, 36.88], [-6.58, -4.1, 36.99], [-7.74, -5.57, 35.58], [-10.43, -3.39, 35.58], [-0.35, -0.11, 35.58], [-5.86, -6.02, 34.23], [-11.85, -4.74, 34.28], [-8.9, -7.04, 34.17], [-7.07, -7.4, 33.17], [-8.45, -3.72, 32.64], [-7.04, -7.43, 31.27], [-8.42, -3.74, 30.73], [-9.59, -5.14, 29.67], [-8.98, -2.03, 29.62], [-6.58, -4.1, 29.73], [-7.72, -5.58, 28.31], [-10.41, -3.39, 28.34], [-0.33, -0.12, 28.34], [-5.85, -6.03, 26.98], [-11.82, -4.76, 27.08], [-8.85, -7.06, 26.88], [-7.0, -7.46, 25.91], [-12.28, -3.27, 24.02], [-1.84, -1.46, 47.14], [-1.76, -1.53, 45.25], [-2.92, -2.93, 44.17], [-2.32, 0.17, 44.1], [-5.3, 2.47, 44.27], [-6.42, 0.99, 42.84], [-3.74, -1.2, 42.82], [-7.09, -2.29, 42.83], [-4.54, 0.55, 41.5], [-5.15, -2.56, 41.54], [-7.55, -0.49, 41.43], [-5.72, -0.85, 40.43], [-1.73, -1.54, 39.89], [-5.69, -0.88, 38.53], [-1.69, -1.56, 37.99], [-2.89, -2.94, 36.93], [-2.3, 0.14, 36.88], [-5.24, 2.45, 36.99], [-6.39, 0.98, 35.58], [-3.71, -1.21, 35.58], [-7.07, -2.3, 35.58], [-4.52, 0.53, 34.23], [-5.12, -2.56, 34.28], [-7.56, -0.49, 34.17], [-5.72, -0.85, 33.17], [-1.73, -1.54, 32.64], [-5.69, -0.88, 31.27], [-1.69, -1.56, 30.73], [-2.88, -2.95, 29.66], [-2.29, 0.15, 29.62], [-5.24, 2.44, 29.74], [-6.38, 0.97, 28.31], [-3.7, -1.21, 28.32], [-7.04, -2.3, 28.31], [-4.5, 0.52, 26.98], [-5.1, -2.57, 27.02], [-7.5, -0.5, 26.87], [-5.66, -0.87, 25.88], [-5.58, -0.83, 23.98]], "largest_force_eV_per_A": 0.036}, "run_times": ["structure search with the learned potential PET-MAD and D3 (274 atoms): 941 s on 16 vCPUs (AMD EPYC).", "r²SCAN+rVV10 potentials and edges of a bulk crystal in our DFT code, 2 runs (4 to 13 atoms): 3 to 12 s each on 16 vCPUs (AMD EPYC, Intel Xeon).", "HSE06 band edges of a bulk crystal in our DFT code, 2 runs (4 to 13 atoms): 4 to 12 s each on 16 vCPUs (AMD EPYC).", "r²SCAN+rVV10 relaxation of a slab in our DFT code, 3 runs (78 to 274 atoms): 138 to 396 s each on 16 vCPUs (Intel Xeon).", "r²SCAN+rVV10 single point of a slab in our DFT code, 3 runs (78 to 274 atoms): 72 to 474 s each on 16 vCPUs (Intel Xeon)."]}